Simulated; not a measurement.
{"series": "Thermal ALD from Ir(CH2CHCH2)(CO)3 and O3 and then H2", "what_changes": "the film or its face", "about": "These values are gathered from the members' own records, and the series may have further members that aren't given here. A pair of members is compared in the methods that have both. The methods disagree on it if two put it in opposite orders, each by more than any stated margin, and it's otherwise too close to tell if one is within that margin. Signs are counted likewise. A percentage is null where the mean size is within the margin. Agreement between methods doesn't show that they're right.", "quantities": [{"quantity": "the lowest temperature at which the film grows, limited or not, in K", "methods_and_checks": ["Our own mean-field simulations of thermal ALD on one face of the film, every 25 °C from 50 to 650 °C, with rate constants from plane-wave DFT: rev-vdW-DF2's structures and vibrations, and each functional's single points. The model has only the film's own surface and buries free carbon only where a quantity says so, so it can miss the decomposition that ends a real window. It assumes that by-products never return, so that an uphill cycle can run, that a dose of Si or B limits itself, and that just one layer of a compound film can react in a cycle, and mixes freely. It also assumes that H and a co-reactant's own species don't crowd the precursor's, though in DFT's layers they do. Many windows rest on that, so a note gives rev-vdW-DF2's value with shared crowding where it differs. Each cycle has its own list of steps, whose choice can change a carbon-bearing precursor's growth hundreds of times, and decide whether there is any. A full layer can jam, since a step's products need their whole size in it, which can give a false lack of growth. Growth can be very sensitive to those sizes: making one residue 7% smaller cut one cycle's a hundredfold, and giving fragments that differ only in H their own sizes, in place of one, moved some onsets by over 200 K, in several functionals alike. Growth counts as the film's where it's near its composition, the precursor doesn't go on depositing with its residues, and no one foreign solid stays favoured, with over one atom a nm² of its foreign elements on the face, through all the doses (in unlimited growth, the precursor's) of the last cycle, or of most of the last ones where they swing. One usually is after some dose, so a real film may be impure. Growth doesn't count as self-limited where a longer dose of the precursor, or of a co-reactant with Al or Zn, was found to raise the deposit steeply, to several layers. All four functionals put every checked deposition from a halide, a carbonyl or RuO4 too far uphill, by about half of its enthalpy's mean size, so a lack of growth, or etching, may be false even where they agree. This model missed our pass mark against published processes (70% of each outcome right, and temperatures within 50 K, better than guessing their median and 75% in order). So did an earlier version, whose cases guided its changes. It ran at its own doses, on flat faces, and is fitted to no case, but wasn't built blind to any. Growth counted, self-limited or not, at any temperature that the paper tried, unless one foreign solid stayed favoured. The figures are rev-vdW-DF2's. Its new cases are too few for a pass. Of 6 processes that grew the metal, it grew it in 3, but all of those are just old cases with one more dose. In 6 that grew an oxide or a nitride, it grew no metal, but nothing else either. For 7 precursors, its temperatures of decomposition were a mean 219 K from the published ones (42% of the absolute temperature; +162 K with its sign), or 120 K (23%; +40 K) if their carbon can become graphite, against 85 K for guessing their median. Many of the published ones are only upper bounds, and one is disputed. On the old cases, which are no test of the changes, it grew the metal in 19 of the 24 that did (RPBE in 4, and rev-vdW-DF2 in 2 if every adsorbate crowds every other), and wrongly in 3 of the 11 that didn't. It was off by 78 K (16%; +58 K) in 18 lowest reported temperatures of growth, against 47 K for guessing, and by 267 K (50%; +255 K) in 8 of decomposition, or 126 K (24%; +37 K) with graphite, against 86 K. Temperatures outside 50 to 650 °C count as those ends, and without graphite 9 of the 15 precursors didn't decompose below 650 °C. Most of the processes that grew the metal burn the ligands of Ru, Rh or Ir, and none confirms the model's growth from a chloride, or of a silicide or an aluminide. The model also missed our pass mark on published processes for Co, Cu, Ni, Pt, W and four nitrides, with no silicide or aluminide among them. They were listed beforehand, but the model was then changed after runs on closely related cycles, and a few weren't calculated. In rev-vdW-DF2 it grew the metal in 13 of 15 that did (7 if every adsorbate crowds every other, and 4 in RPBE), though two of those were only a Cu precursor's own decomposition. The count stayed at 13 until more of nitrogen's steps were added, which made it 14, but that came after these results had been seen, so the gain is no test. It grew the metal in just 2 of 12 more that had been set aside as poorer tests. It grew a conducting nitride in 2 of 10 that did, and only from 450 °C. Of 28 that gave an oxide, another nitride or nothing, it wrongly grew the conductor in 11 (4 with that crowding), and nothing in 14. With O₂ or O₃ as the only co-reactant, all 12 processes of Co, Cu, Ni and W really gave oxides, but it gave the metal in 7. It was off by a mean 122 K (23% of the absolute temperature; +89 K with its sign) in 11 lowest reported temperatures of growth, most of all on the nitrides, against 79 K for guessing their median. In 11 temperatures of decomposition, many only bounds and none on Cu or Ni, it was off by 264 K (51%; +264 K), or 135 K (26%; +84 K) with graphite, against 66 K. Those figures count as 650 °C the 2 that didn't grow below that, and the 7 that didn't decompose (1 with graphite)."], "members": [{"member": "Ir(100)", "note": "None up to 923 K in RPBE. Perhaps lower in rev-vdW-DF2, r²SCAN+rVV10 and optB88-vdW. With shared crowding, 473 K. At 175 °C rev-vdW-DF2 favours solid C after Ir(CH2CHCH2)(CO)3, by 1.33 eV an atom; and IrO2 after O3, by 0.53 eV an atom. The model keeps such atoms on top, for another dose to remove, so a real film may be less pure, or that solid. As the precursor lands, a ligand already lets go of much of its hold on the metal, so its binding includes that, and its first barriers aren't those of the whole molecule. Whether a search finds such a form is partly chance, and can make similar precursors' binding differ by over 2 eV. The precursor's carbon has no sink in the model's main runs, so any that stays shuts the face, and limits the growth by assumption. A lack of deposition by the precursor alone, or a window's upper end, is therefore no sign that it's stable. In the other limit, if its carbon can also become graphite with no barrier, which may be too easy, the precursor alone first goes on depositing at 175 °C in rev-vdW-DF2. IrO2 or IrO3 leaves as fast as its vapour pressure in the model allows at 325 to 650 °C in rev-vdW-DF2; 500 to 650 °C in r²SCAN+rVV10; 350 to 650 °C in optB88-vdW. That rate is an upper bound, and the pressure can be several powers of ten off, so any etching, onset or end of growth there is unsure. Such swings need the model's uniform layer, and may not be real. Up to 400 °C the film is etched as IrO3 in only some functionals (50 to 400 °C in RPBE), so that may be their error. At 50 °C that gas's vapour pressure is about 1e-21 Pa in rev-vdW-DF2, 1e-30 Pa in r²SCAN+rVV10, 1e-22 Pa in optB88-vdW and 1e2 Pa in RPBE."}, {"member": "Ir(111)", "note": "Perhaps lower in optB88-vdW and RPBE. With shared crowding, none. The model keeps such atoms on top, for another dose to remove, so a real film may be less pure, or that solid. The precursor's carbon has no sink in the model's main runs, so any that stays shuts the face, and limits the growth by assumption. A lack of deposition by the precursor alone, or a window's upper end, is therefore no sign that it's stable. In the other limit, if its carbon can also become graphite with no barrier, which may be too easy, the precursor alone first goes on depositing at 75 °C in rev-vdW-DF2. IrO2 or IrO3 leaves as fast as its vapour pressure in the model allows at 325 to 350 and 425 to 650 °C in rev-vdW-DF2; 500 to 650 °C in r²SCAN+rVV10; 325 to 650 °C in optB88-vdW. That rate is an upper bound, and the pressure can be several powers of ten off, so any etching, onset or end of growth there is unsure. Only thresholds tell the two apart, so it may still rise in step with the dose. Such swings need the model's uniform layer, and may not be real. Up to 400 °C the film is etched as IrO3 in only some functionals (75 to 400 °C in RPBE), so that may be their error. At 75 °C that gas's vapour pressure is about 1e-19 Pa in rev-vdW-DF2, 1e-27 Pa in r²SCAN+rVV10, 1e-20 Pa in optB88-vdW and 1e2 Pa in RPBE.", "rev-vdW-DF2": 348.0, "r²SCAN+rVV10": 348.0}, {"member": "Ir(211)", "note": "None up to 923 K in rev-vdW-DF2, optB88-vdW and RPBE. Perhaps lower in r²SCAN+rVV10. How much of it would form wasn't calculated. In the model all sites are alike, and each fragment and top has the best place that was found, so on this face every site can act as the step's edge, and the terraces have no paths of their own. As the precursor lands, a ligand already lets go of much of its hold on the metal, so its binding includes that, and its first barriers aren't those of the whole molecule. Whether a search finds such a form is partly chance, and can make similar precursors' binding differ by over 2 eV. The precursor's carbon has no sink in the model's main runs, so any that stays shuts the face, and limits the growth by assumption. A lack of deposition by the precursor alone, or a window's upper end, is therefore no sign that it's stable. In the other limit, if its carbon can also become graphite with no barrier, which may be too easy, the precursor alone first goes on depositing at 50 °C in rev-vdW-DF2. IrO2 or IrO3 leaves as fast as its vapour pressure in the model allows at 325 and 400 to 650 °C in rev-vdW-DF2; 500 to 650 °C in r²SCAN+rVV10; 325 to 650 °C in optB88-vdW; 75 °C in RPBE. That rate is an upper bound, and the pressure can be several powers of ten off, so any etching, onset or end of growth there is unsure. Up to 400 °C the film is etched as IrO3 in only some functionals (50 to 400 °C in RPBE), so that may be their error. At 50 °C that gas's vapour pressure is about 1e-21 Pa in rev-vdW-DF2, 1e-30 Pa in r²SCAN+rVV10, 1e-22 Pa in optB88-vdW and 1e2 Pa in RPBE."}]}, {"quantity": "the lowest temperature at which the precursor by itself goes on depositing its metal, or a carbide, nitride, oxide or phosphide of it, in K", "methods_and_checks": ["Our own mean-field simulations of thermal ALD on one face of the film, every 25 °C from 50 to 650 °C, with rate constants from plane-wave DFT: rev-vdW-DF2's structures and vibrations, and each functional's single points. The model has only the film's own surface and buries free carbon only where a quantity says so, so it can miss the decomposition that ends a real window. It assumes that by-products never return, so that an uphill cycle can run, that a dose of Si or B limits itself, and that just one layer of a compound film can react in a cycle, and mixes freely. It also assumes that H and a co-reactant's own species don't crowd the precursor's, though in DFT's layers they do. Many windows rest on that, so a note gives rev-vdW-DF2's value with shared crowding where it differs. Each cycle has its own list of steps, whose choice can change a carbon-bearing precursor's growth hundreds of times, and decide whether there is any. A full layer can jam, since a step's products need their whole size in it, which can give a false lack of growth. Growth can be very sensitive to those sizes: making one residue 7% smaller cut one cycle's a hundredfold, and giving fragments that differ only in H their own sizes, in place of one, moved some onsets by over 200 K, in several functionals alike. Growth counts as the film's where it's near its composition, the precursor doesn't go on depositing with its residues, and no one foreign solid stays favoured, with over one atom a nm² of its foreign elements on the face, through all the doses (in unlimited growth, the precursor's) of the last cycle, or of most of the last ones where they swing. One usually is after some dose, so a real film may be impure. Growth doesn't count as self-limited where a longer dose of the precursor, or of a co-reactant with Al or Zn, was found to raise the deposit steeply, to several layers. All four functionals put every checked deposition from a halide, a carbonyl or RuO4 too far uphill, by about half of its enthalpy's mean size, so a lack of growth, or etching, may be false even where they agree. This model missed our pass mark against published processes (70% of each outcome right, and temperatures within 50 K, better than guessing their median and 75% in order). So did an earlier version, whose cases guided its changes. It ran at its own doses, on flat faces, and is fitted to no case, but wasn't built blind to any. Growth counted, self-limited or not, at any temperature that the paper tried, unless one foreign solid stayed favoured. The figures are rev-vdW-DF2's. Its new cases are too few for a pass. Of 6 processes that grew the metal, it grew it in 3, but all of those are just old cases with one more dose. In 6 that grew an oxide or a nitride, it grew no metal, but nothing else either. For 7 precursors, its temperatures of decomposition were a mean 219 K from the published ones (42% of the absolute temperature; +162 K with its sign), or 120 K (23%; +40 K) if their carbon can become graphite, against 85 K for guessing their median. Many of the published ones are only upper bounds, and one is disputed. On the old cases, which are no test of the changes, it grew the metal in 19 of the 24 that did (RPBE in 4, and rev-vdW-DF2 in 2 if every adsorbate crowds every other), and wrongly in 3 of the 11 that didn't. It was off by 78 K (16%; +58 K) in 18 lowest reported temperatures of growth, against 47 K for guessing, and by 267 K (50%; +255 K) in 8 of decomposition, or 126 K (24%; +37 K) with graphite, against 86 K. Temperatures outside 50 to 650 °C count as those ends, and without graphite 9 of the 15 precursors didn't decompose below 650 °C. Most of the processes that grew the metal burn the ligands of Ru, Rh or Ir, and none confirms the model's growth from a chloride, or of a silicide or an aluminide. The model also missed our pass mark on published processes for Co, Cu, Ni, Pt, W and four nitrides, with no silicide or aluminide among them. They were listed beforehand, but the model was then changed after runs on closely related cycles, and a few weren't calculated. In rev-vdW-DF2 it grew the metal in 13 of 15 that did (7 if every adsorbate crowds every other, and 4 in RPBE), though two of those were only a Cu precursor's own decomposition. The count stayed at 13 until more of nitrogen's steps were added, which made it 14, but that came after these results had been seen, so the gain is no test. It grew the metal in just 2 of 12 more that had been set aside as poorer tests. It grew a conducting nitride in 2 of 10 that did, and only from 450 °C. Of 28 that gave an oxide, another nitride or nothing, it wrongly grew the conductor in 11 (4 with that crowding), and nothing in 14. With O₂ or O₃ as the only co-reactant, all 12 processes of Co, Cu, Ni and W really gave oxides, but it gave the metal in 7. It was off by a mean 122 K (23% of the absolute temperature; +89 K with its sign) in 11 lowest reported temperatures of growth, most of all on the nitrides, against 79 K for guessing their median. In 11 temperatures of decomposition, many only bounds and none on Cu or Ni, it was off by 264 K (51%; +264 K), or 135 K (26%; +84 K) with graphite, against 66 K. Those figures count as 650 °C the 2 that didn't grow below that, and the 7 that didn't decompose (1 with graphite)."], "members": [{"member": "Ir(100)", "note": "No temperature can be given in RPBE. As the precursor lands, a ligand already lets go of much of its hold on the metal, so its binding includes that, and its first barriers aren't those of the whole molecule. Whether a search finds such a form is partly chance, and can make similar precursors' binding differ by over 2 eV. The precursor's carbon has no sink in the model's main runs, so any that stays shuts the face, and limits the growth by assumption. A lack of deposition by the precursor alone, or a window's upper end, is therefore no sign that it's stable. In the other limit, if its carbon can also become graphite with no barrier, which may be too easy, the precursor alone first goes on depositing at 175 °C in rev-vdW-DF2.", "rev-vdW-DF2": 523.0, "r²SCAN+rVV10": 548.0, "optB88-vdW": 473.0}, {"member": "Ir(111)", "note": "With shared crowding, 373 K. The precursor's carbon has no sink in the model's main runs, so any that stays shuts the face, and limits the growth by assumption. A lack of deposition by the precursor alone, or a window's upper end, is therefore no sign that it's stable. In the other limit, if its carbon can also become graphite with no barrier, which may be too easy, the precursor alone first goes on depositing at 75 °C in rev-vdW-DF2.", "rev-vdW-DF2": 348.0, "r²SCAN+rVV10": 373.0, "optB88-vdW": 348.0, "RPBE": 473.0}, {"member": "Ir(211)", "note": "Perhaps lower in rev-vdW-DF2 and optB88-vdW. With shared crowding, 348 K. In the model all sites are alike, and each fragment and top has the best place that was found, so on this face every site can act as the step's edge, and the terraces have no paths of their own. As the precursor lands, a ligand already lets go of much of its hold on the metal, so its binding includes that, and its first barriers aren't those of the whole molecule. Whether a search finds such a form is partly chance, and can make similar precursors' binding differ by over 2 eV. The precursor's carbon has no sink in the model's main runs, so any that stays shuts the face, and limits the growth by assumption. A lack of deposition by the precursor alone, or a window's upper end, is therefore no sign that it's stable. In the other limit, if its carbon can also become graphite with no barrier, which may be too easy, the precursor alone first goes on depositing at 50 °C in rev-vdW-DF2.", "r²SCAN+rVV10": 348.0, "RPBE": 498.0}]}, {"quantity": "the lowest temperature at which one dose of the precursor by itself leaves a C atom a nm² in broken ligands, in K", "methods_and_checks": ["Our own mean-field simulations of thermal ALD on one face of the film, every 25 °C from 50 to 650 °C, with rate constants from plane-wave DFT: rev-vdW-DF2's structures and vibrations, and each functional's single points. The model has only the film's own surface and buries free carbon only where a quantity says so, so it can miss the decomposition that ends a real window. It assumes that by-products never return, so that an uphill cycle can run, that a dose of Si or B limits itself, and that just one layer of a compound film can react in a cycle, and mixes freely. It also assumes that H and a co-reactant's own species don't crowd the precursor's, though in DFT's layers they do. Many windows rest on that, so a note gives rev-vdW-DF2's value with shared crowding where it differs. Each cycle has its own list of steps, whose choice can change a carbon-bearing precursor's growth hundreds of times, and decide whether there is any. A full layer can jam, since a step's products need their whole size in it, which can give a false lack of growth. Growth can be very sensitive to those sizes: making one residue 7% smaller cut one cycle's a hundredfold, and giving fragments that differ only in H their own sizes, in place of one, moved some onsets by over 200 K, in several functionals alike. Growth counts as the film's where it's near its composition, the precursor doesn't go on depositing with its residues, and no one foreign solid stays favoured, with over one atom a nm² of its foreign elements on the face, through all the doses (in unlimited growth, the precursor's) of the last cycle, or of most of the last ones where they swing. One usually is after some dose, so a real film may be impure. Growth doesn't count as self-limited where a longer dose of the precursor, or of a co-reactant with Al or Zn, was found to raise the deposit steeply, to several layers. All four functionals put every checked deposition from a halide, a carbonyl or RuO4 too far uphill, by about half of its enthalpy's mean size, so a lack of growth, or etching, may be false even where they agree. This model missed our pass mark against published processes (70% of each outcome right, and temperatures within 50 K, better than guessing their median and 75% in order). So did an earlier version, whose cases guided its changes. It ran at its own doses, on flat faces, and is fitted to no case, but wasn't built blind to any. Growth counted, self-limited or not, at any temperature that the paper tried, unless one foreign solid stayed favoured. The figures are rev-vdW-DF2's. Its new cases are too few for a pass. Of 6 processes that grew the metal, it grew it in 3, but all of those are just old cases with one more dose. In 6 that grew an oxide or a nitride, it grew no metal, but nothing else either. For 7 precursors, its temperatures of decomposition were a mean 219 K from the published ones (42% of the absolute temperature; +162 K with its sign), or 120 K (23%; +40 K) if their carbon can become graphite, against 85 K for guessing their median. Many of the published ones are only upper bounds, and one is disputed. On the old cases, which are no test of the changes, it grew the metal in 19 of the 24 that did (RPBE in 4, and rev-vdW-DF2 in 2 if every adsorbate crowds every other), and wrongly in 3 of the 11 that didn't. It was off by 78 K (16%; +58 K) in 18 lowest reported temperatures of growth, against 47 K for guessing, and by 267 K (50%; +255 K) in 8 of decomposition, or 126 K (24%; +37 K) with graphite, against 86 K. Temperatures outside 50 to 650 °C count as those ends, and without graphite 9 of the 15 precursors didn't decompose below 650 °C. Most of the processes that grew the metal burn the ligands of Ru, Rh or Ir, and none confirms the model's growth from a chloride, or of a silicide or an aluminide. The model also missed our pass mark on published processes for Co, Cu, Ni, Pt, W and four nitrides, with no silicide or aluminide among them. They were listed beforehand, but the model was then changed after runs on closely related cycles, and a few weren't calculated. In rev-vdW-DF2 it grew the metal in 13 of 15 that did (7 if every adsorbate crowds every other, and 4 in RPBE), though two of those were only a Cu precursor's own decomposition. The count stayed at 13 until more of nitrogen's steps were added, which made it 14, but that came after these results had been seen, so the gain is no test. It grew the metal in just 2 of 12 more that had been set aside as poorer tests. It grew a conducting nitride in 2 of 10 that did, and only from 450 °C. Of 28 that gave an oxide, another nitride or nothing, it wrongly grew the conductor in 11 (4 with that crowding), and nothing in 14. With O₂ or O₃ as the only co-reactant, all 12 processes of Co, Cu, Ni and W really gave oxides, but it gave the metal in 7. It was off by a mean 122 K (23% of the absolute temperature; +89 K with its sign) in 11 lowest reported temperatures of growth, most of all on the nitrides, against 79 K for guessing their median. In 11 temperatures of decomposition, many only bounds and none on Cu or Ni, it was off by 264 K (51%; +264 K), or 135 K (26%; +84 K) with graphite, against 66 K. Those figures count as 650 °C the 2 that didn't grow below that, and the 7 that didn't decompose (1 with graphite)."], "members": [{"member": "Ir(100)", "note": "Perhaps lower in rev-vdW-DF2, r²SCAN+rVV10, optB88-vdW and RPBE. As the precursor lands, a ligand already lets go of much of its hold on the metal, so its binding includes that, and its first barriers aren't those of the whole molecule. Whether a search finds such a form is partly chance, and can make similar precursors' binding differ by over 2 eV. The precursor's carbon has no sink in the model's main runs, so any that stays shuts the face, and limits the growth by assumption. A lack of deposition by the precursor alone, or a window's upper end, is therefore no sign that it's stable. In the other limit, if its carbon can also become graphite with no barrier, which may be too easy, the precursor alone first goes on depositing at 175 °C in rev-vdW-DF2."}, {"member": "Ir(111)", "note": "Perhaps lower in rev-vdW-DF2, r²SCAN+rVV10 and optB88-vdW. With shared crowding, 398 K. The precursor's carbon has no sink in the model's main runs, so any that stays shuts the face, and limits the growth by assumption. A lack of deposition by the precursor alone, or a window's upper end, is therefore no sign that it's stable. In the other limit, if its carbon can also become graphite with no barrier, which may be too easy, the precursor alone first goes on depositing at 75 °C in rev-vdW-DF2.", "RPBE": 498.0}, {"member": "Ir(211)", "note": "Perhaps lower in RPBE. In the model all sites are alike, and each fragment and top has the best place that was found, so on this face every site can act as the step's edge, and the terraces have no paths of their own. As the precursor lands, a ligand already lets go of much of its hold on the metal, so its binding includes that, and its first barriers aren't those of the whole molecule. Whether a search finds such a form is partly chance, and can make similar precursors' binding differ by over 2 eV. The precursor's carbon has no sink in the model's main runs, so any that stays shuts the face, and limits the growth by assumption. A lack of deposition by the precursor alone, or a window's upper end, is therefore no sign that it's stable. In the other limit, if its carbon can also become graphite with no barrier, which may be too easy, the precursor alone first goes on depositing at 50 °C in rev-vdW-DF2.", "rev-vdW-DF2": 373.0, "r²SCAN+rVV10": 348.0, "optB88-vdW": 398.0}]}, {"quantity": "the lowest temperature at which the precursor by itself goes on depositing if its carbon can also become graphite with no barrier, in K", "methods_and_checks": ["Our own mean-field simulations of thermal ALD on one face of the film, every 25 °C from 50 to 650 °C, with rate constants from plane-wave DFT: rev-vdW-DF2's structures and vibrations, and each functional's single points. The model has only the film's own surface and buries free carbon only where a quantity says so, so it can miss the decomposition that ends a real window. It assumes that by-products never return, so that an uphill cycle can run, that a dose of Si or B limits itself, and that just one layer of a compound film can react in a cycle, and mixes freely. It also assumes that H and a co-reactant's own species don't crowd the precursor's, though in DFT's layers they do. Many windows rest on that, so a note gives rev-vdW-DF2's value with shared crowding where it differs. Each cycle has its own list of steps, whose choice can change a carbon-bearing precursor's growth hundreds of times, and decide whether there is any. A full layer can jam, since a step's products need their whole size in it, which can give a false lack of growth. Growth can be very sensitive to those sizes: making one residue 7% smaller cut one cycle's a hundredfold, and giving fragments that differ only in H their own sizes, in place of one, moved some onsets by over 200 K, in several functionals alike. Growth counts as the film's where it's near its composition, the precursor doesn't go on depositing with its residues, and no one foreign solid stays favoured, with over one atom a nm² of its foreign elements on the face, through all the doses (in unlimited growth, the precursor's) of the last cycle, or of most of the last ones where they swing. One usually is after some dose, so a real film may be impure. Growth doesn't count as self-limited where a longer dose of the precursor, or of a co-reactant with Al or Zn, was found to raise the deposit steeply, to several layers. All four functionals put every checked deposition from a halide, a carbonyl or RuO4 too far uphill, by about half of its enthalpy's mean size, so a lack of growth, or etching, may be false even where they agree. This model missed our pass mark against published processes (70% of each outcome right, and temperatures within 50 K, better than guessing their median and 75% in order). So did an earlier version, whose cases guided its changes. It ran at its own doses, on flat faces, and is fitted to no case, but wasn't built blind to any. Growth counted, self-limited or not, at any temperature that the paper tried, unless one foreign solid stayed favoured. The figures are rev-vdW-DF2's. Its new cases are too few for a pass. Of 6 processes that grew the metal, it grew it in 3, but all of those are just old cases with one more dose. In 6 that grew an oxide or a nitride, it grew no metal, but nothing else either. For 7 precursors, its temperatures of decomposition were a mean 219 K from the published ones (42% of the absolute temperature; +162 K with its sign), or 120 K (23%; +40 K) if their carbon can become graphite, against 85 K for guessing their median. Many of the published ones are only upper bounds, and one is disputed. On the old cases, which are no test of the changes, it grew the metal in 19 of the 24 that did (RPBE in 4, and rev-vdW-DF2 in 2 if every adsorbate crowds every other), and wrongly in 3 of the 11 that didn't. It was off by 78 K (16%; +58 K) in 18 lowest reported temperatures of growth, against 47 K for guessing, and by 267 K (50%; +255 K) in 8 of decomposition, or 126 K (24%; +37 K) with graphite, against 86 K. Temperatures outside 50 to 650 °C count as those ends, and without graphite 9 of the 15 precursors didn't decompose below 650 °C. Most of the processes that grew the metal burn the ligands of Ru, Rh or Ir, and none confirms the model's growth from a chloride, or of a silicide or an aluminide. The model also missed our pass mark on published processes for Co, Cu, Ni, Pt, W and four nitrides, with no silicide or aluminide among them. They were listed beforehand, but the model was then changed after runs on closely related cycles, and a few weren't calculated. In rev-vdW-DF2 it grew the metal in 13 of 15 that did (7 if every adsorbate crowds every other, and 4 in RPBE), though two of those were only a Cu precursor's own decomposition. The count stayed at 13 until more of nitrogen's steps were added, which made it 14, but that came after these results had been seen, so the gain is no test. It grew the metal in just 2 of 12 more that had been set aside as poorer tests. It grew a conducting nitride in 2 of 10 that did, and only from 450 °C. Of 28 that gave an oxide, another nitride or nothing, it wrongly grew the conductor in 11 (4 with that crowding), and nothing in 14. With O₂ or O₃ as the only co-reactant, all 12 processes of Co, Cu, Ni and W really gave oxides, but it gave the metal in 7. It was off by a mean 122 K (23% of the absolute temperature; +89 K with its sign) in 11 lowest reported temperatures of growth, most of all on the nitrides, against 79 K for guessing their median. In 11 temperatures of decomposition, many only bounds and none on Cu or Ni, it was off by 264 K (51%; +264 K), or 135 K (26%; +84 K) with graphite, against 66 K. Those figures count as 650 °C the 2 that didn't grow below that, and the 7 that didn't decompose (1 with graphite)."], "members": [{"member": "Ir(100)", "note": "With shared crowding, 498 K. As the precursor lands, a ligand already lets go of much of its hold on the metal, so its binding includes that, and its first barriers aren't those of the whole molecule. Whether a search finds such a form is partly chance, and can make similar precursors' binding differ by over 2 eV. The precursor's carbon has no sink in the model's main runs, so any that stays shuts the face, and limits the growth by assumption. A lack of deposition by the precursor alone, or a window's upper end, is therefore no sign that it's stable. In the other limit, if its carbon can also become graphite with no barrier, which may be too easy, the precursor alone first goes on depositing at 175 °C in rev-vdW-DF2.", "rev-vdW-DF2": 448.0, "r²SCAN+rVV10": 448.0, "optB88-vdW": 448.0, "RPBE": 423.0}, {"member": "Ir(111)", "note": "With shared crowding, 373 K. The precursor's carbon has no sink in the model's main runs, so any that stays shuts the face, and limits the growth by assumption. A lack of deposition by the precursor alone, or a window's upper end, is therefore no sign that it's stable. In the other limit, if its carbon can also become graphite with no barrier, which may be too easy, the precursor alone first goes on depositing at 75 °C in rev-vdW-DF2.", "rev-vdW-DF2": 348.0, "r²SCAN+rVV10": 373.0, "optB88-vdW": 348.0, "RPBE": 473.0}, {"member": "Ir(211)", "note": "Perhaps lower in rev-vdW-DF2 and optB88-vdW. With shared crowding, 348 K. In the model all sites are alike, and each fragment and top has the best place that was found, so on this face every site can act as the step's edge, and the terraces have no paths of their own. As the precursor lands, a ligand already lets go of much of its hold on the metal, so its binding includes that, and its first barriers aren't those of the whole molecule. Whether a search finds such a form is partly chance, and can make similar precursors' binding differ by over 2 eV. The precursor's carbon has no sink in the model's main runs, so any that stays shuts the face, and limits the growth by assumption. A lack of deposition by the precursor alone, or a window's upper end, is therefore no sign that it's stable. In the other limit, if its carbon can also become graphite with no barrier, which may be too easy, the precursor alone first goes on depositing at 50 °C in rev-vdW-DF2.", "r²SCAN+rVV10": 348.0, "RPBE": 498.0}]}, {"quantity": "the width of the film's window of self-limited growth up to 400 °C, in K (25 for each temperature in it)", "methods_and_checks": ["Our own mean-field simulations of thermal ALD on one face of the film, every 25 °C from 50 to 650 °C, with rate constants from plane-wave DFT: rev-vdW-DF2's structures and vibrations, and each functional's single points. The model has only the film's own surface and buries free carbon only where a quantity says so, so it can miss the decomposition that ends a real window. It assumes that by-products never return, so that an uphill cycle can run, that a dose of Si or B limits itself, and that just one layer of a compound film can react in a cycle, and mixes freely. It also assumes that H and a co-reactant's own species don't crowd the precursor's, though in DFT's layers they do. Many windows rest on that, so a note gives rev-vdW-DF2's value with shared crowding where it differs. Each cycle has its own list of steps, whose choice can change a carbon-bearing precursor's growth hundreds of times, and decide whether there is any. A full layer can jam, since a step's products need their whole size in it, which can give a false lack of growth. Growth can be very sensitive to those sizes: making one residue 7% smaller cut one cycle's a hundredfold, and giving fragments that differ only in H their own sizes, in place of one, moved some onsets by over 200 K, in several functionals alike. Growth counts as the film's where it's near its composition, the precursor doesn't go on depositing with its residues, and no one foreign solid stays favoured, with over one atom a nm² of its foreign elements on the face, through all the doses (in unlimited growth, the precursor's) of the last cycle, or of most of the last ones where they swing. One usually is after some dose, so a real film may be impure. Growth doesn't count as self-limited where a longer dose of the precursor, or of a co-reactant with Al or Zn, was found to raise the deposit steeply, to several layers. All four functionals put every checked deposition from a halide, a carbonyl or RuO4 too far uphill, by about half of its enthalpy's mean size, so a lack of growth, or etching, may be false even where they agree. This model missed our pass mark against published processes (70% of each outcome right, and temperatures within 50 K, better than guessing their median and 75% in order). So did an earlier version, whose cases guided its changes. It ran at its own doses, on flat faces, and is fitted to no case, but wasn't built blind to any. Growth counted, self-limited or not, at any temperature that the paper tried, unless one foreign solid stayed favoured. The figures are rev-vdW-DF2's. Its new cases are too few for a pass. Of 6 processes that grew the metal, it grew it in 3, but all of those are just old cases with one more dose. In 6 that grew an oxide or a nitride, it grew no metal, but nothing else either. For 7 precursors, its temperatures of decomposition were a mean 219 K from the published ones (42% of the absolute temperature; +162 K with its sign), or 120 K (23%; +40 K) if their carbon can become graphite, against 85 K for guessing their median. Many of the published ones are only upper bounds, and one is disputed. On the old cases, which are no test of the changes, it grew the metal in 19 of the 24 that did (RPBE in 4, and rev-vdW-DF2 in 2 if every adsorbate crowds every other), and wrongly in 3 of the 11 that didn't. It was off by 78 K (16%; +58 K) in 18 lowest reported temperatures of growth, against 47 K for guessing, and by 267 K (50%; +255 K) in 8 of decomposition, or 126 K (24%; +37 K) with graphite, against 86 K. Temperatures outside 50 to 650 °C count as those ends, and without graphite 9 of the 15 precursors didn't decompose below 650 °C. Most of the processes that grew the metal burn the ligands of Ru, Rh or Ir, and none confirms the model's growth from a chloride, or of a silicide or an aluminide. The model also missed our pass mark on published processes for Co, Cu, Ni, Pt, W and four nitrides, with no silicide or aluminide among them. They were listed beforehand, but the model was then changed after runs on closely related cycles, and a few weren't calculated. In rev-vdW-DF2 it grew the metal in 13 of 15 that did (7 if every adsorbate crowds every other, and 4 in RPBE), though two of those were only a Cu precursor's own decomposition. The count stayed at 13 until more of nitrogen's steps were added, which made it 14, but that came after these results had been seen, so the gain is no test. It grew the metal in just 2 of 12 more that had been set aside as poorer tests. It grew a conducting nitride in 2 of 10 that did, and only from 450 °C. Of 28 that gave an oxide, another nitride or nothing, it wrongly grew the conductor in 11 (4 with that crowding), and nothing in 14. With O₂ or O₃ as the only co-reactant, all 12 processes of Co, Cu, Ni and W really gave oxides, but it gave the metal in 7. It was off by a mean 122 K (23% of the absolute temperature; +89 K with its sign) in 11 lowest reported temperatures of growth, most of all on the nitrides, against 79 K for guessing their median. In 11 temperatures of decomposition, many only bounds and none on Cu or Ni, it was off by 264 K (51%; +264 K), or 135 K (26%; +84 K) with graphite, against 66 K. Those figures count as 650 °C the 2 that didn't grow below that, and the 7 that didn't decompose (1 with graphite)."], "members": [{"member": "Ir(100)", "note": "At 175 °C rev-vdW-DF2 favours solid C after Ir(CH2CHCH2)(CO)3, by 1.33 eV an atom; and IrO2 after O3, by 0.53 eV an atom. The model keeps such atoms on top, for another dose to remove, so a real film may be less pure, or that solid. As the precursor lands, a ligand already lets go of much of its hold on the metal, so its binding includes that, and its first barriers aren't those of the whole molecule. Whether a search finds such a form is partly chance, and can make similar precursors' binding differ by over 2 eV. The precursor's carbon has no sink in the model's main runs, so any that stays shuts the face, and limits the growth by assumption. A lack of deposition by the precursor alone, or a window's upper end, is therefore no sign that it's stable. In the other limit, if its carbon can also become graphite with no barrier, which may be too easy, the precursor alone first goes on depositing at 175 °C in rev-vdW-DF2. IrO2 or IrO3 leaves as fast as its vapour pressure in the model allows at 325 to 650 °C in rev-vdW-DF2; 500 to 650 °C in r²SCAN+rVV10; 350 to 650 °C in optB88-vdW. That rate is an upper bound, and the pressure can be several powers of ten off, so any etching, onset or end of growth there is unsure. Such swings need the model's uniform layer, and may not be real. Up to 400 °C the film is etched as IrO3 in only some functionals (50 to 400 °C in RPBE), so that may be their error. At 50 °C that gas's vapour pressure is about 1e-21 Pa in rev-vdW-DF2, 1e-30 Pa in r²SCAN+rVV10, 1e-22 Pa in optB88-vdW and 1e2 Pa in RPBE.", "RPBE": 0.0}, {"member": "Ir(111)", "note": "With shared crowding, 0 K. The precursor's own deposition leaves 50 K of rev-vdW-DF2's window if its carbon can also become graphite with no barrier. The model keeps such atoms on top, for another dose to remove, so a real film may be less pure, or that solid. The precursor's carbon has no sink in the model's main runs, so any that stays shuts the face, and limits the growth by assumption. A lack of deposition by the precursor alone, or a window's upper end, is therefore no sign that it's stable. In the other limit, if its carbon can also become graphite with no barrier, which may be too easy, the precursor alone first goes on depositing at 75 °C in rev-vdW-DF2. IrO2 or IrO3 leaves as fast as its vapour pressure in the model allows at 325 to 350 and 425 to 650 °C in rev-vdW-DF2; 500 to 650 °C in r²SCAN+rVV10; 325 to 650 °C in optB88-vdW. That rate is an upper bound, and the pressure can be several powers of ten off, so any etching, onset or end of growth there is unsure. Only thresholds tell the two apart, so it may still rise in step with the dose. Such swings need the model's uniform layer, and may not be real. Up to 400 °C the film is etched as IrO3 in only some functionals (75 to 400 °C in RPBE), so that may be their error. At 75 °C that gas's vapour pressure is about 1e-19 Pa in rev-vdW-DF2, 1e-27 Pa in r²SCAN+rVV10, 1e-20 Pa in optB88-vdW and 1e2 Pa in RPBE.", "RPBE": 25.0}, {"member": "Ir(211)", "note": "In the model all sites are alike, and each fragment and top has the best place that was found, so on this face every site can act as the step's edge, and the terraces have no paths of their own. As the precursor lands, a ligand already lets go of much of its hold on the metal, so its binding includes that, and its first barriers aren't those of the whole molecule. Whether a search finds such a form is partly chance, and can make similar precursors' binding differ by over 2 eV. The precursor's carbon has no sink in the model's main runs, so any that stays shuts the face, and limits the growth by assumption. A lack of deposition by the precursor alone, or a window's upper end, is therefore no sign that it's stable. In the other limit, if its carbon can also become graphite with no barrier, which may be too easy, the precursor alone first goes on depositing at 50 °C in rev-vdW-DF2. IrO2 or IrO3 leaves as fast as its vapour pressure in the model allows at 325 and 400 to 650 °C in rev-vdW-DF2; 500 to 650 °C in r²SCAN+rVV10; 325 to 650 °C in optB88-vdW; 75 °C in RPBE. That rate is an upper bound, and the pressure can be several powers of ten off, so any etching, onset or end of growth there is unsure. Up to 400 °C the film is etched as IrO3 in only some functionals (50 to 400 °C in RPBE), so that may be their error. At 50 °C that gas's vapour pressure is about 1e-21 Pa in rev-vdW-DF2, 1e-30 Pa in r²SCAN+rVV10, 1e-22 Pa in optB88-vdW and 1e2 Pa in RPBE.", "rev-vdW-DF2": 0.0, "r²SCAN+rVV10": 50.0, "optB88-vdW": 0.0, "RPBE": 0.0}]}]}